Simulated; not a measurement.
{"formula": "CuRhSiS4", "space_group": "Imma", "property": "surface energy and band edges", "of": {"face": "(0 1 1)", "terminations": ["Rh, with Cu at 0.74 Å beneath it as cut", "Cu, with 4 S at 0.78 Å beneath it as cut"]}, "method": {"name": "r²SCAN on a slab", "program": "dft"}, "notes": ["The cut breaks 7.4 Rh–S (2.36 Å) and 4.9 Cu–S (2.30 Å) bonds per nm², for the two new faces together.", "The slab's two sides differ, so its energy and stress are their means, and any pair of numbers is in the order of the terminations.", "The slab is bare and stoichiometric. A learned potential (PET-OMat) chose its cut.", "The remaining notes are on the crystal's structure and ground state.", "r²SCAN puts Cu's and Ag's filled d levels too high, so such a compound's gap is typically 0.6 to 1.1 eV too narrow, and can close."], "caution": "Some of these results are doubtful; see the notes after them.", "values": {"mean_surface_energy_J_per_m2": null, "ionisation_energy_eV": null, "electron_affinity_eV": null}, "structure": {"cell": {"a": 6.84, "b": 6.992, "c": 9.653}, "sites": [["Cu", "4e", 0, 0.25, 0.6198], ["Rh", "4a", 0, 0, 0], ["Si", "4c", 0.25, 0.25, 0.25], ["S", "8h", 0, 0.0198, 0.2444], ["S", "8i", 0.2308, 0.25, 0.0146]], "relaxed_in": "r²SCAN", "starting_structure": "a guess, made by putting other elements into another crystal's structure, and relaxing or resizing it with learned potentials", "slab": {"atoms": 42, "thickness_A": 17.0, "surface_cell": {"a": 6.84, "b": 6.87, "gamma": 60.1}}}, "ground_state": {"method": "r²SCAN", "program": "dft", "energy_above_hull_meV_per_atom": 0, "magnetic_order": "none"}, "notes_on_the_results": {"notes": ["As cut, the slab has an electric field inside, from a polar cut or from charge that passes between its sides, and it wasn't relaxed. Another termination of this face needn't have one. Such a field tilts a slab's levels, and makes its energy depend on its thickness. So its figures are unreliable, and none is given as a value."], "on_the_method": {"known_error": "None applies, since it gives no value."}}, "run_times": {"this_property": ["The learned potential PET-OMat, first guess at the structure, which DFT may not use (14 atoms): 9 s on 4 vCPUs (AMD EPYC).", "The learned potential PET-OMat, screening and relaxations of candidate slabs, 3 runs (at most 128 atoms): from 73 s (1 face) to 13 min (12 faces) on 16 vCPUs (AMD EPYC), summing to 16 min.", "r²SCAN single point, 24 runs: from 14 s (42 atoms, 9 k-points, cell with vacuum) to 4.0 min (140 atoms, 15 k-points, cell with vacuum) on 16 vCPUs (AMD EPYC), summing to 27 min.", "r²SCAN single point, 5 runs: from 8 s (14 atoms, 45 k-points) to 28 s (28 atoms, 9 k-points, cell with vacuum) on 4 vCPUs (AMD EPYC), summing to 75 s.", "r²SCAN relaxation in a fixed cell, 10 runs (cell with vacuum): from 16 s (28 atoms, 9 k-points, 5 steps) to 4.2 min (140 atoms, 8 k-points, 6 steps) on 16 vCPUs (AMD EPYC), summing to 13 min.", "r²SCAN single point with band energies, 2 runs (15 k-points, bands at 17 k-points, cell with vacuum): 97 s (84 atoms) and 8.1 min (140 atoms) on 16 vCPUs (AMD EPYC).", "r²SCAN single point with band energies, 2 runs (14 atoms, bands at 1 k-point): 7 s (3×3×3 k-mesh) and 9 s (4×4×4 k-mesh) on 4 vCPUs (AMD EPYC).", "HSE06 single point with band energies (14 atoms, 4×4×4 k-mesh, bands at 1 k-point): 34 s on 16 vCPUs (AMD EPYC).", "HSE06 single point, 4 runs (cell with vacuum): from 83 s (28 atoms, 9 k-points) to 8.9 min (84 atoms, 6 k-points) on 16 vCPUs (AMD EPYC), summing to 17 min.", "Together these used 22 vCPU-hours.", "These runs were for 6 cuts of its faces together."]}}